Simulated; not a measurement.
{"material": "P6₃mc MoN(10-10) on P-42m AgIn₅Se₈(001)", "family": "metals on semiconductors and insulators", "design": {"substrate": "AgIn5Se8", "film": "MoN", "fit": 1}, "method": "One abrupt interface between two stoichiometric slabs in vacuum, at 0 K, with the film strained to the substrate. Indices are on the axes of each space group's standard setting. Each crystal was relaxed beforehand in r²SCAN+rVV10 in VASP. The learned potential PET-MAD ranked its faces and endings, and with D3 chose the arrangement, and but for magnetic metals and some other magnets set the film's thinning and inner displacements and each slab's far face, which DFT holds as they are. r²SCAN+rVV10 in our DFT code (PAW, 480 eV, dipole correction) relaxed up to 6 Å on each side of the interface, and the same atoms of each slab alone, for up to three pairs of endings. The values are those of the pair with the highest work of separation less the cost of its two cuts, which is the potential's less what the bare slabs gain in DFT. Band edges are those of the unstrained bulk crystals in HSE06, plus any spin–orbit shift from r²SCAN in VASP, lined up by the atoms' potentials in each slab's middle, and followed to the interface along any field there.", "check_against_measurements": {"summary": "The barriers were compared with published measurements on 249 pairs, whatever face was measured and with a pair's two barriers related by its measured gap, and were 0.45 eV off for electrons and 0.53 for holes (root mean square), with the largest misses on wide gaps. Their differences between two substrates under one metal beat predicting none, though for electrons only narrowly without the gaps of over 5 eV, but those between two metals on one substrate didn't: they were 0.44 eV off against 0.38, though 70% of those measured at 0.2 eV or more had the right sign. The works were compared with those of 62 pairs, mostly from liquid drops on ceramics or glass and then raised by 28% (the median by which the solid metals' calculated surface energies exceed their liquids' measured surface tensions), and were 0.76 J/m² too high on average, most of all on nitrides, SiC and diamond, and their differences were worse than predicting none (1.04 against 0.54 J/m²). The dipole is unchecked. Where two metals' barriers were calculated to differ by 0.65 eV or more, the measured difference was typically a third of that, so a ranking of metals is the calculation's, and may not hold in real contacts. The 25 electron barriers that were calculated at 0.6 eV or less, with 1.5 eV or more for holes, were 0.5 eV too low on average. About a fifth of the library was added after this comparison: most of its magnets, ordered alloys and semimetals, every crystal of over 24 atoms, and those with Pr, Nd or a noble gas. Eleven electron barriers with those metals, seven of them Cr's, were then 0.77 eV off, or 0.43 without Cr on BN, which was 2.2 eV too low. Three more were stopped unfinished.", "properties": {"electron barrier": {"bar": "missed, with an error in a change of substrate of 0.63 eV, against a bar of 0.40 and 1.31 for predicting no change", "least_change_taken_as_resolved": "0.65 eV"}, "hole barrier": {"bar": "missed, with an error in a change of substrate of 0.80 eV, against a bar of 0.40 and 1.71 for predicting no change", "least_change_taken_as_resolved": "0.8 eV"}}, "failed": {"a barrier's change between two metals on one substrate": "an error of 0.44 eV, against a bar of 0.40 and 0.38 for predicting no change", "work of separation": "an error in a change of 1.04 J/m², against a bar of 0.45 and 0.54 for predicting no change"}}, "known_limit": "Against measurements of liquid metals on crystals with a gap, this method's works of separation did worse than predicting no change. They are those of ideal, clean faces, and can be many times the measured ones, above all on diamond, SiC and nitrides.", "warnings": ["Nothing tests how far the two crystals would react in time, or whether this interface could be grown. Other faces, endings or oxygen contents can give very different values."], "caution": "Some of these results are doubtful; see the notes after them.", "substrate": {"formula": "AgIn5Se8", "space_group": "P-42m", "lattice_lengths_A": [5.809, 5.809, 11.733], "face": "(001)", "cells_in_the_ending": 2, "outer_planes_before_relaxing": "Ag, Se₄ at 1.4 Å, In₄ at 2.9 Å", "on_the_relaxed_bare_face": "each element's outermost atom lies at a depth of 0.0 Å for Ag, 0.1 Å for Se and 1.7 Å for In", "hse06_gap_eV": 1.18, "r2scan_rvv10_gap_without_spin_orbit_coupling_eV": 0.64, "spin_orbit_coupling_included": true, "bare_ionisation_energy_eV": 6.03, "bare_electron_affinity_eV": 4.85}, "film": {"formula": "MoN", "space_group": "P6_3mc", "lattice_lengths_A": [5.733, 5.733, 5.637], "face": "(10-10)", "cells_in_the_ending": 1, "outer_planes_before_relaxing": "N₂, Mo₄ at 0.8 Å, N₂ at 1.7 Å, N₂ at 2.5 Å", "on_the_relaxed_bare_face": "each element's outermost atom lies at a depth of 0.0 Å for N and 0.7 Å for Mo", "note": "The lattice lengths are the unstrained crystal's, and the bare levels the strained film's.", "bare_work_function_eV": 4.25}, "fit": "2 cells of MoN(10-10) on 2 of AgIn₅Se₈(001), with [0001] along [010], in 67.5 Å² and 152 atoms; the film is strained by +3.0% and +1.3% in the plane and −1.7% along its normal", "values": {"electron_barrier_eV": 0.35, "hole_barrier_eV": 0.83, "work_of_separation_J_per_m2": 0.97, "shortest_distance_across_A": 2.24, "interface_dipole_eV": -0.95}, "standard_errors": {"work_of_separation_J_per_m2": 0.02, "electron_barrier_eV": 0.03, "hole_barrier_eV": 0.03, "interface_dipole_eV": 0.04}, "definitions": {"electron_barrier_eV": "The substrate's conduction edge less the Fermi level.", "hole_barrier_eV": "The Fermi level less the substrate's valence edge.", "work_of_separation_J_per_m2": "The energy to part the interface into two relaxed slabs, with the film still strained.", "shortest_distance_across_A": "The shortest distance between an atom of the substrate and one of the film.", "interface_dipole_eV": "How far joining raises the film's levels against the substrate's, from where a common vacuum level puts them.", "standard_errors": "Rough allowances for tied endings, a field in a slab, charge in r²SCAN's bands or a semimetal's gap on the k-mesh. They aren't statistical, and leave out the method's own error."}, "search": ["the learned potential PET-MAD, with D3's dispersion, relaxed 32 placings of 2 pairs of endings, and has a work of separation of 1.06 J/m² for this one", "AgIn₅Se₈(001) is made neutral by a partly filled outer plane, and ends, before relaxing and in 2 cells of its face, in Ag, Se₄ at 1.4 Å, In₄ at 2.9 Å", "MoN ends, before relaxing and in one cell of its face, in N₂, Mo₄ at 0.8 Å, N₂ at 1.7 Å, N₂ at 2.5 Å"], "other_endings": ["in the same DFT with MoN ending in another arrangement of the same planes, which ranks 0.07 J/m² behind: electron barrier 0.42 eV, hole barrier 0.76 eV, dipole −1.02 eV and work of separation 0.93 J/m², with a bare work function of 4.25 eV for MoN and N–Ag nearest across (its joined cell's furthest atom, of Se, moved 2.07 Å; less sure, for a rearranged joined cell)", "another pair of endings ties with the first, in this ranking or in the potential's alone, so its values could have come first"], "bonding": "shortest distance across 2.24 Å (N–Ag, the film's atom first); contacts within 1.17 times their covalent radii and 0.7 Å of both atoms' shortest: N–Ag 1.5 per nm² at 2.24 Å, Mo–Se 7.4 per nm² at 2.56–2.77 Å", "structure": {"cell_A": [[0.0, 5.809, 0.0], [-11.618, 0.0, 0.0], [0.0, 0.0, 50.4]], "symbols": "Ag Se Se Se Se In In In In Se Se Se Se In In Se Se Se Se In In In In Se Se Se Se Ag Ag Se Se Se Se In In In In Se Se Se Se In In Se Se Se Se In In In In Se Se Se Se Ag N N Mo Mo Mo Mo N N N N Mo Mo Mo Mo N N N N Mo Mo Mo Mo N N N N Mo Mo Mo Mo N N N N Mo Mo Mo Mo N N N N Mo Mo Mo Mo N N N N Mo Mo Mo Mo N N N N Mo Mo Mo Mo N N N N Mo Mo Mo Mo N N N N Mo Mo Mo Mo N N N N Mo Mo Mo Mo N N N N Mo Mo Mo Mo N N", "substrate_atoms": 56, "positions_from_the_learned_potential_A": [[-0.0, 0.0, 6.99], [-1.73, 1.73, 7.18], [-4.37, 4.37, 7.12], [-7.25, 1.46, 7.12], [-9.89, 4.08, 7.18], [-11.62, 2.91, 8.73], [-3.01, 5.8, 8.68], [-5.81, 2.91, 8.62], [-8.6, 0.02, 8.68], [-1.34, 4.53, 10.36], [-4.52, 1.35, 10.38], [-7.1, 4.46, 10.38], [-10.28, 1.29, 10.36], [-2.9, 2.9, 11.69], [-8.71, 2.9, 11.69], [-1.31, 1.31, 13.0], [-4.5, 4.5, 13.0], [-7.11, 1.31, 13.0], [-10.31, 4.5, 13.0], [-2.9, 0.0, 14.68], [0.0, 2.9, 14.68], [-8.71, 0.0, 14.68], [-5.81, 2.9, 14.68], [-1.6, 4.21, 16.19], [-4.21, 1.6, 16.19], [-7.41, 4.21, 16.19], [-10.02, 1.6, 16.19], [0.0, 0.0, 17.56], [-5.81, 0.0, 17.56], [-1.6, 1.6, 18.92], [-4.21, 4.21, 18.92], [-7.41, 1.6, 18.92], [-10.02, 4.21, 18.92], [0.0, 2.9, 20.43], [-2.9, 0.0, 20.43], [-5.81, 2.9, 20.43], [-8.71, 0.0, 20.43], [-1.31, 4.5, 22.12], [-4.5, 1.31, 22.12], [-7.11, 4.5, 22.12], [-10.31, 1.31, 22.12], [-2.9, 2.9, 23.42], [-8.71, 2.9, 23.42], [-1.36, 1.31, 24.81], [-4.45, 4.35, 24.85], [-7.26, 1.3, 24.86], [-10.3, 4.57, 24.75], [-3.05, 0.16, 26.58], [-0.12, 2.97, 26.35], [-8.88, 0.05, 26.61], [-5.54, 2.61, 26.53], [-0.94, 4.85, 27.86], [-3.99, 3.57, 28.63], [-7.28, 4.3, 28.03], [-9.79, 2.2, 27.8], [-5.34, 0.3, 27.88], [-1.42, 3.67, 43.41], [-10.14, 3.56, 43.41], [-2.96, 4.95, 42.68], [-11.52, 4.96, 42.67], [-0.04, 2.28, 42.68], [-2.81, 2.27, 42.68], [-1.42, 0.68, 42.26], [-10.13, 0.75, 42.24], [-2.86, 3.65, 41.14], [-11.58, 3.58, 41.13], [-1.47, 2.11, 40.45], [-10.07, 2.15, 40.36], [-10.17, 5.11, 40.45], [-1.36, 5.07, 40.35], [-2.87, 0.68, 39.59], [-11.58, 0.75, 39.6], [-4.31, 3.73, 38.75], [-1.41, 3.5, 38.75], [-0.1, 5.07, 37.95], [-2.72, 5.07, 37.92], [-3.01, 2.16, 37.93], [-11.43, 2.17, 37.94], [-4.32, 0.59, 37.14], [-1.4, 0.84, 37.13], [-11.56, 3.63, 36.3], [-2.85, 3.61, 36.28], [-10.15, 2.15, 35.61], [-1.36, 2.18, 35.38], [-1.36, 5.09, 35.61], [-10.14, 5.06, 35.37], [-11.56, 0.71, 34.67], [-2.85, 0.72, 34.72], [-1.39, 3.73, 33.85], [-10.12, 3.5, 33.83], [-2.98, 5.06, 33.07], [-11.46, 5.04, 33.01], [-0.07, 2.18, 33.05], [-2.77, 2.19, 33.04], [-1.42, 0.63, 32.3], [-10.11, 0.8, 32.28], [-2.82, 3.66, 31.4], [-11.57, 3.62, 31.27], [-1.45, 2.13, 30.81], [-10.02, 1.94, 30.45], [-10.13, 5.09, 30.79], [-1.29, 5.26, 30.54], [-2.83, 0.7, 30.0], [-11.58, 0.8, 30.01], [-7.23, 3.67, 43.41], [-4.33, 3.56, 43.41], [-8.76, 4.95, 42.68], [-5.71, 4.96, 42.67], [-5.85, 2.28, 42.68], [-8.61, 2.27, 42.68], [-7.23, 0.68, 42.26], [-4.32, 0.75, 42.24], [-8.67, 3.65, 41.14], [-5.77, 3.58, 41.13], [-7.28, 2.11, 40.45], [-4.26, 2.15, 40.36], [-4.36, 5.11, 40.45], [-7.17, 5.07, 40.35], [-8.68, 0.68, 39.59], [-5.77, 0.75, 39.6], [-10.12, 3.73, 38.75], [-7.22, 3.5, 38.75], [-5.91, 5.07, 37.95], [-8.53, 5.07, 37.92], [-8.82, 2.16, 37.93], [-5.63, 2.17, 37.94], [-10.13, 0.59, 37.14], [-7.2, 0.84, 37.13], [-5.75, 3.63, 36.3], [-8.66, 3.61, 36.28], [-4.34, 2.15, 35.61], [-7.17, 2.18, 35.38], [-7.17, 5.09, 35.61], [-4.33, 5.06, 35.37], [-5.76, 0.71, 34.69], [-8.66, 0.72, 34.69], [-7.21, 3.73, 33.84], [-4.32, 3.52, 33.85], [-8.77, 5.04, 33.03], [-5.65, 5.04, 33.02], [-5.87, 2.18, 33.05], [-8.55, 2.18, 33.04], [-7.21, 0.63, 32.3], [-4.31, 0.78, 32.34], [-8.66, 3.61, 31.25], [-5.76, 3.59, 31.33], [-7.23, 2.09, 30.78], [-4.15, 2.1, 30.66], [-4.32, 5.12, 30.72], [-7.15, 5.19, 30.6], [-8.61, 0.63, 29.99], [-5.71, 0.82, 30.03]], "relaxed_positions_A": [[-0.0, 0.0, 6.99], [-1.73, 1.73, 7.18], [-4.37, 4.37, 7.12], [-7.25, 1.46, 7.12], [-9.89, 4.08, 7.18], [-11.62, 2.91, 8.73], [-3.01, 5.8, 8.68], [-5.81, 2.91, 8.62], [-8.6, 0.02, 8.68], [-1.34, 4.53, 10.36], [-4.52, 1.35, 10.38], [-7.1, 4.46, 10.38], [-10.28, 1.29, 10.36], [-2.9, 2.9, 11.69], [-8.71, 2.9, 11.69], [-1.31, 1.31, 13.0], [-4.5, 4.5, 13.0], [-7.11, 1.31, 13.0], [-10.31, 4.5, 13.0], [-2.9, 0.0, 14.68], [0.0, 2.9, 14.68], [-8.71, 0.0, 14.68], [-5.81, 2.9, 14.68], [-1.6, 4.21, 16.19], [-4.21, 1.6, 16.19], [-7.41, 4.21, 16.19], [-10.02, 1.6, 16.19], [0.0, 0.0, 17.56], [-5.81, 0.0, 17.56], [-1.6, 1.6, 18.92], [-4.21, 4.21, 18.92], [-7.41, 1.6, 18.92], [-10.02, 4.21, 18.92], [0.0, 2.9, 20.43], [-2.9, 0.0, 20.43], [-5.81, 2.9, 20.43], [-8.71, 0.0, 20.43], [-1.31, 4.5, 22.12], [-4.5, 1.31, 22.12], [-7.11, 4.5, 22.12], [-10.31, 1.31, 22.12], [-2.9, 2.9, 23.42], [-8.71, 2.9, 23.42], [-1.32, 1.33, 24.78], [-4.44, 4.36, 24.86], [-7.23, 1.32, 24.87], [-10.29, 4.59, 24.7], [-2.98, 0.21, 26.58], [-0.15, 3.06, 26.31], [-8.89, 0.05, 26.58], [-5.52, 2.62, 26.57], [-0.83, 4.99, 27.86], [-3.9, 3.58, 28.56], [-7.3, 4.3, 28.0], [-9.82, 2.21, 27.74], [-5.28, 0.24, 27.84], [-1.36, 3.7, 43.35], [-10.08, 3.59, 43.35], [-2.9, 4.97, 42.62], [-11.46, 4.99, 42.61], [0.02, 2.31, 42.62], [-2.75, 2.3, 42.61], [-1.36, 0.7, 42.2], [-10.08, 0.78, 42.18], [-2.81, 3.67, 41.07], [-11.52, 3.61, 41.07], [-1.41, 2.14, 40.39], [-10.01, 2.18, 40.3], [-10.11, 5.14, 40.38], [-1.3, 5.09, 40.29], [-2.81, 0.7, 39.53], [-11.52, 0.77, 39.54], [-4.25, 3.76, 38.68], [-1.35, 3.53, 38.68], [-0.04, 5.1, 37.88], [-2.66, 5.1, 37.86], [-2.95, 2.19, 37.86], [-11.38, 2.19, 37.88], [-4.26, 0.61, 37.08], [-1.34, 0.86, 37.07], [-11.5, 3.66, 36.24], [-2.79, 3.64, 36.22], [-10.09, 2.18, 35.55], [-1.3, 2.21, 35.32], [-1.3, 5.11, 35.54], [-10.08, 5.08, 35.31], [-11.5, 0.73, 34.6], [-2.79, 0.76, 34.65], [-1.33, 3.75, 33.78], [-10.06, 3.54, 33.77], [-2.89, 5.09, 32.98], [-11.43, 5.06, 32.92], [0.02, 2.2, 32.96], [-2.74, 2.21, 32.97], [-1.37, 0.68, 32.25], [-10.05, 0.79, 32.23], [-2.76, 3.7, 31.32], [-11.49, 3.61, 31.16], [-1.45, 2.15, 30.73], [-10.07, 1.93, 30.36], [-10.05, 5.08, 30.73], [-1.32, 5.21, 30.58], [-2.8, 0.76, 29.97], [-11.55, 0.79, 30.04], [-7.17, 3.7, 43.35], [-4.27, 3.59, 43.35], [-8.71, 4.97, 42.62], [-5.65, 4.99, 42.61], [-5.79, 2.31, 42.62], [-8.56, 2.3, 42.61], [-7.17, 0.7, 42.2], [-4.27, 0.78, 42.18], [-8.61, 3.67, 41.07], [-5.71, 3.61, 41.07], [-7.22, 2.14, 40.39], [-4.2, 2.18, 40.3], [-4.3, 5.14, 40.38], [-7.11, 5.09, 40.29], [-8.62, 0.7, 39.53], [-5.71, 0.77, 39.54], [-10.06, 3.76, 38.68], [-7.16, 3.53, 38.68], [-5.85, 5.1, 37.88], [-8.47, 5.1, 37.86], [-8.76, 2.19, 37.86], [-5.57, 2.19, 37.88], [-10.07, 0.61, 37.08], [-7.15, 0.86, 37.07], [-5.69, 3.66, 36.24], [-8.6, 3.64, 36.22], [-4.28, 2.18, 35.55], [-7.11, 2.21, 35.32], [-7.11, 5.11, 35.54], [-4.27, 5.08, 35.31], [-5.7, 0.74, 34.62], [-8.6, 0.73, 34.62], [-7.15, 3.75, 33.77], [-4.26, 3.53, 33.79], [-8.68, 5.06, 32.92], [-5.61, 5.09, 32.94], [-5.78, 2.21, 32.96], [-8.51, 2.19, 32.97], [-7.13, 0.69, 32.25], [-4.25, 0.8, 32.28], [-8.62, 3.61, 31.17], [-5.72, 3.65, 31.24], [-7.1, 2.12, 30.72], [-4.2, 2.19, 30.68], [-4.23, 5.18, 30.66], [-7.15, 5.18, 30.61], [-8.57, 0.73, 30.01], [-5.68, 0.81, 29.97]], "largest_force_eV_per_A": 0.059}, "notes_on_the_results": {"warnings": ["AgIn₅Se₈'s bare levels, and so the dipole, are those of its partly filled plane, and may be far from a real surface's. So may the line-up, where the crystals hardly bond.", "The joined cell has rearranged, moving an atom of Se in AgIn₅Se₈ by 2.1 Å, and another search could end elsewhere."]}, "run_times": ["structure search with the learned potential PET-MAD and D3 (152 atoms): 395 s on 16 vCPUs (AMD EPYC).", "r²SCAN+rVV10 potentials and edges of a bulk crystal in our DFT code (14 atoms): 7 s on 16 vCPUs (AMD EPYC).", "HSE06 band edges of a bulk crystal in our DFT code (14 atoms): 17 s on 16 vCPUs (AMD EPYC).", "r²SCAN+rVV10 relaxation of a slab in our DFT code, 5 runs (56 to 152 atoms): 39 to 1,837 s each on 16 vCPUs (AMD EPYC).", "r²SCAN+rVV10 single point of a slab in our DFT code, 2 runs (152 atoms): 201 to 286 s each on 60 vCPUs (AMD EPYC, Intel Xeon).", "r²SCAN+rVV10 single point of a slab in our DFT code, 3 runs (56 to 96 atoms): 109 to 248 s each on 16 vCPUs (AMD EPYC, Intel Xeon)."]}